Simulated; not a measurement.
{"reaction": "HfH2Cl2 + AlH3 → HfH3Cl + AlH2Cl", "what": "Exchange of ligands in the gas: Cl on Hf changes places with H on the Al of AlH3.", "about": "One reaction of two uncharged molecules in the gas. The first is a precursor for atomic layer or chemical vapour deposition, a fragment of one or the product of its earlier exchanges, and the other a co-reactant, etchant, by-product or radical that it may meet. Such reactions run where doses overlap, and are only analogues of those on a surface. The reaction was listed by rule, so the same pair may react faster in another way, and its molecules may never have been made. Each is taken as a monomer, though some, such as BH3 and many of Al's, dimerise. Formulas show which atoms are joined, and no multiple bonds.", "method": {"program": "PySCF 2.15.1, in Gaussian basis sets with density fitting. Elements beyond Kr have scalar-relativistic core potentials, and lighter ones no relativity.", "search": "The learned potential OrbMol-v2 searched each molecule's shapes, conformers and spins. It sought the path from random guesses with the bonds half made, and by drawing the free molecules together, and followed each saddle down on both sides. Isomers of one complex are taken to interconvert freely.", "structures": "The lowest few forms of each molecule and the lowest path's saddles were relaxed in ωB97X-D3(BJ), in def2-TZVP with def2-SVP on C and H. So were that path's intermediates, and the reactants' complex and the deepest one where the potential binds them by over 34 kJ/mol, in one whole spin. That functional also gave the harmonic vibrations (by finite differences), the dipoles, the Mayer bond orders and the Hirshfeld charges, whose free atoms are spherical, spin-restricted Hartree–Fock ones.", "energies": "Single points on those structures in def2-TZVPD, with no counterpoise correction. ωB97M-V is the main method, and each molecule has the spin that is lowest in it. Open shells are unrestricted, and so is a singlet saddle, pair's complex or molecule with a partly filled d shell, where ωB97X-D3(BJ) finds that lower. Those states were tested for stability only in that functional, from which the others start. The d⁰ molecules of Cr, Ru and Os were tested too, unless a doubt says otherwise, but are taken as open shells only where all four functionals prefer that by 8 kJ/mol or more, since exact exchange favours it. Other singlet molecules are restricted and untested. r²SCAN has no exact exchange, and usually puts barriers too low. Spin–orbit coupling is left out, but for the levels of free O, OH and halogen atoms, which are from separate first-order PBE0 runs in our DFT code.", "CCSD(T)": "On restricted Hartree–Fock orbitals with a frozen core, in def2-TZVPP, plus MP2's change on going to def2-QZVPP. It isn't extrapolated to a complete basis. Transition metals' outer s and p shells, and the d shells of Ga to Br and In to I, are correlated in these valence bases with no counterpoise correction, which overbinds their saddles and complexes (by up to 26 kJ/mol, or 39%, in a few tests in MP2).", "thermal_terms": "Ideal gases at 1 bar, of rigid rotors with unscaled harmonic vibrations, each in one conformer. The entropy of modes under about 100 cm⁻¹ is damped by Grimme's formula. All the methods share these terms.", "rates": "Transition-state theory from the free reactants over each saddle, with Eckart's tunnelling. That is in series with their meeting, as hard spheres 5 Å across, and with the products' parting, by detailed balance with such a meeting (or for a single product, with its falling apart at kT/h). They're forward rates, in the limit of high pressure, with any complex in a steady state. An error of 10 kJ/mol changes one eightfold at 300 °C. The shared entropies' error can be tenfold too, and isn't in the spread."}, "known_errors": ["Against measurements on small molecules, ωB97M-V missed three of our five marks. Its reaction enthalpies are off by 7 kJ/mol on average (8%) in 27 cases with no transition metal, which passed, and by 20 (24%) in 14 with one, which missed. Its 16 rates of abstraction are off threefold on average, which passed. Its 12 other rates are off twentyfold, and their changes between like cases by 106%, which missed. The worst are its only two of transition metals: Ti(NMe2)4 with NH3 is ten million times too slow, for no known reason, and Fe(CO)4 with H2, which changes spin, 20,000 times too fast. Its 20 activation energies are off by 7 kJ/mol (42%), which missed. In that order CCSD(T), which lacks that Ti case, is off by 6%, 16%, elevenfold, eightfold and 21%. Four more cases have no calculated rate. Nearly all the rates are of silanes and germanes, and none is of Mo, W, Ru, Rh or Ir, nor of an exchange between centres, a silylation, an addition to an oxo or a transfer of O.", "In 47 random cases with a rate, most of them small, a separate search from other random starts gave one over ten times higher in 1 (2%), by 300,000 times, and over ten times lower in 2.", "DFT refines only the potential's lowest saddle for a stage, unless that fails. "], "molecules": {"HfH2Cl2": {"spin": "singlet", "reacting_bonds": ["Hf–Cl 2.32 Å, order 1.15"], "charges_e": ["Hf +0.69"], "dipole_D": 0.22, "symmetry_number": 2}, "AlH3": {"spin": "singlet", "reacting_bonds": ["Al–H 1.59 Å, order 0.95"], "charges_e": ["Al +0.49"], "dipole_D": 0.0, "symmetry_number": 6}, "HfH3Cl": {"spin": "singlet", "reacting_bonds": ["Hf–H 1.85 Å, order 0.97"], "charges_e": ["Hf +0.72"], "dipole_D": 0.52, "symmetry_number": 3}, "AlH2Cl": {"spin": "singlet", "reacting_bonds": ["Al–Cl 2.10 Å, order 1.18"], "charges_e": ["Al +0.52"], "dipole_D": 1.3, "symmetry_number": 2}}, "reaction_enthalpy_at_298_K_kJ_mol": {"ωB97M-V": 53.5, "PW6B95-D3(BJ)": 56.9, "PBE0-D3(BJ)": 56.5, "r²SCAN-D4": 57.8, "CCSD(T)": 58.6, "range": "5.1 kJ/mol, 9% of their mean size", "signs": "agree"}, "of_which_zero_point_kJ_mol": 0.8, "reaction_entropy_at_298_K_J_mol_K": 9.2, "ωB97M-V_reaction_free_energy_at_1_bar_kJ_mol": {"100 °C": 49.9, "200 °C": 48.7, "300 °C": 47.4, "400 °C": 46.1}, "paths": [{"whole_spin": "singlet", "tries": 64, "path": "The lowest found. A lower one may exist.", "stages": [{"no_barrier": "On the potential the free reactants can fall together into an intermediate with both the old and the new bonds with no barrier. ωB97X-D3(BJ) single points at 18 places on that approach, from +0 to -127 kJ/mol over those molecules in their lowest spins, show none over 4 kJ/mol, though one between two of them wouldn't show, and that functional and basis tend to bind more than ωB97M-V does."}, {"no_barrier": "On the potential the free products can fall together into an intermediate with both the old and the new bonds with no barrier. ωB97X-D3(BJ) single points at 23 places on that approach, from +0 to -206 kJ/mol over those molecules in their lowest spins, show none over 4 kJ/mol, though one between two of them wouldn't show, and that functional and basis tend to bind more than ωB97M-V does."}], "lowest_complexes_found": [{"what": "the reactants' complex", "enthalpy_over_the_free_reactants_at_298_K_kJ_mol": {"ωB97M-V": -164.5, "PW6B95-D3(BJ)": -179.1, "PBE0-D3(BJ)": -178.7, "r²SCAN-D4": -179.3, "range": "14.8 kJ/mol, 8% of their mean size", "signs": "agree"}, "entropy_at_298_K_J_mol_K": -151.0, "parting": ["Hf–Cl 2.34 Å, order 1.14", "Al–H 1.70 Å, order 0.54"], "forming": ["Hf–H 2.04 Å, order 0.42", "Al–Cl 4.26 Å, order 0.00"], "other_bonds_between_the_two": ["Hf–Al 2.64 Å, order 0.55", "Hf–H 2.13 Å, order 0.31", "H–Al 1.65 Å, order 0.63"], "charge_on_the_first_reactants_atoms_e": -0.12}, {"what": "an intermediate with both the old and the new bonds", "enthalpy_over_the_free_reactants_at_298_K_kJ_mol": {"ωB97M-V": -93.0, "PW6B95-D3(BJ)": -96.6, "PBE0-D3(BJ)": -98.0, "r²SCAN-D4": -97.8, "range": "5.0 kJ/mol, 5% of their mean size", "signs": "agree"}, "entropy_at_298_K_J_mol_K": -141.6, "parting": ["Hf–Cl 2.47 Å, order 0.68", "Al–H 1.66 Å, order 0.56"], "forming": ["Hf–H 2.06 Å, order 0.36", "Al–Cl 2.35 Å, order 0.55"], "other_bonds_between_the_two": ["Hf–Al 3.15 Å, order 0.17"], "charge_on_the_first_reactants_atoms_e": 0.05}]}], "rates": {"no_saddle": "The methods enter only by the reaction's free energy, so their agreement says nothing of the rate's error.", "°C": [100, 200, 300, 400], "log10_rate_constant_cm3_per_molecule_and_s": {"ωB97M-V": [-16.5, -14.8, -13.7, -13.0], "PW6B95-D3(BJ)": [-17.0, -15.2, -14.0, -13.2], "PBE0-D3(BJ)": [-16.9, -15.2, -14.0, -13.2], "r²SCAN-D4": [-17.1, -15.3, -14.1, -13.3], "CCSD(T)": [-17.2, -15.4, -14.2, -13.3], "range": [0.7, 0.6, 0.5, 0.3]}, "ωB97M-V_log10_chance_per_collision": [-7.1, -5.5, -4.5, -3.7], "ωB97M-V_limited_at_300_°C_by": "the products' parting, so this is only a ceiling, and the need to line up can make the real rate far lower"}, "doubts": ["Some of these results are doubtful; see the notes after them."], "notes_on_the_results": {"doubts": ["At 100 °C and 1 bar a complex's free energy in ωB97M-V is 108 kJ/mol under both the free reactants' and the products'. So once collisions have cooled it the pair can be held there, and the products may come far more slowly than this rate, which counts only free reactants."]}, "run_times": ["search over shapes, conformers and spins, with the learned potential OrbMol-v2, 4 runs (4 to 5 atoms): 13 to 21 s each on 4 vCPUs (AMD EPYC, Intel Xeon).", "ωB97X-D3(BJ) relaxations and vibrations, and single points in four functionals, in PySCF, 4 runs (4 to 5 atoms): 15 to 98 s each on 4 vCPUs (AMD EPYC).", "search for a reaction's path, with the learned potential OrbMol-v2 (9 atoms): 169 s on 16 vCPUs (AMD EPYC).", "ωB97X-D3(BJ) single points along a path, in PySCF, 2 runs (9 atoms): 100 to 249 s each on 8 vCPUs (AMD EPYC, Intel Xeon).", "ωB97X-D3(BJ) relaxation of a complex, its vibrations, and single points in four functionals, in PySCF, 2 runs (9 atoms): 226 to 247 s each on 8 vCPUs (AMD EPYC).", "CCSD(T) in a triple-zeta basis, and MP2 in that and a quadruple-zeta one, in PySCF, 4 runs (4 to 5 atoms): 7 to 170 s each on 4 vCPUs (AMD EPYC, Intel Xeon)."]}